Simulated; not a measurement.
{"property": "migration barrier, by several methods", "host": "SiGe", "host_structure": "ordered zinc-blende", "defect": "interstitial N", "charge": -1, "unpaired_electrons": 0, "definition": "The highest point of the lowest path that was found on which the guest can travel without end in at least one direction, counted from the defect's lowest form (a form is a relaxed local minimum), at a fixed charge and spin. As for diffusion in equilibrium, the path needn't pass through that form, though a guest that starts there has to get out of it first. The guest may take a host atom's site while that atom stays beside it (within 3.3 Å for the lowest form, unless the path has a lower one, and about 4.7 Å on the way, or 0.3 Å more in the larger cell). It leaves out the energy to form the defect, and any trapping at others. That path is r²SCAN's, for travel in all three dimensions. A rough first look in r²SCAN tried the charges +3, +1, 0 and −1, and set aside +3, for which it had no lowest form that held its carriers. This one was taken as the lowest of the rest over part of the gap. It needn't be the stable one at a given Fermi level.", "in_every_method": "The structures are r²SCAN's, in fixed supercells on the host's r²SCAN lattice, and the other methods' values are at those. A method shares the doubts of those that it builds on. There is no zero-point, thermal or spin–orbit term, and the two functionals have no added dispersion term. The values are for supercells with no spin polarisation, and a state with opposite moments on two parts of the defect can be lower. A charged cell has a uniform background, and no correction, which would nearly cancel in a barrier.", "check_against_measurements": "The measured barriers were of guests and vacancies, mostly in silicon, all under 2.1 eV, and none of a halogen. RPA+ and CCSD(T) came no nearer than r²SCAN. The search can miss a lower form or path, which no later method would mend, and a measured barrier can include trapping or be along a harder direction.", "methods": [{"method": "r²SCAN", "program": "dft", "how": "Plane-wave PAW DFT, on the host's r²SCAN lattice, with the supercell fixed and all atoms free. Forms were relaxed from many starts and joined by climbing-image elastic bands, in r²SCAN at 420 eV, in 64 sites with 2×2×2 k-points. The search then went on from its low forms and hops in 216 sites with one mean-value k-point. In all it took 120 relaxations and 102 bands in r²SCAN. r²SCAN's barrier is from single points on the deciding structures, at 520 eV with 2×2×2 k-points. Those runs were made earlier, and aren't among the times below.", "known_error": "It missed 20 measured barriers in covalent semiconductors by 0.11 eV on average (at worst 0.75 too low).", "barrier_eV": 1.21}, {"method": "HSE06", "program": "dft", "how": "r²SCAN's value, plus the change from r²SCAN to HSE06 in self-consistent single points, in 64 sites at 520 eV with 2×2×2 k-points.", "known_error": "It missed 20 measured barriers in covalent semiconductors by 0.14 eV on average (at worst 0.76 too low).", "barrier_eV": 1.21}, {"method": "RPA+ on r²SCAN's orbitals", "program": "dft", "how": "r²SCAN's value, plus the change from r²SCAN to exact exchange with random-phase correlation and a local short-range correction, evaluated once on r²SCAN's orbitals. That is for the whole cell of 64 sites at 500 eV, without the cores' correlation, at the one k-point (½, ½, 0).", "known_error": "It missed 19 measured barriers in covalent semiconductors by 0.11 eV on average (at worst 0.78 too low). Another k-point moved its change by up to 0.24 eV in a test with a small gap, and by 0.03 or less in four others.", "doubts": ["Some of these results are doubtful; see the notes after them."], "barrier_eV": 1.09, "each_run_with_its_scf": ["15.1 minutes on 32 vCPUs, with 18 GiB", "17.2 minutes on 32 vCPUs, with 18 GiB"], "notes_on_the_results": {"doubts": ["r²SCAN's gap at that k-point is only 0.42 eV in one structure, and the RPA is unsure at small gaps."]}}, {"method": "RPA+ on HSE06's orbitals", "program": "dft", "how": "HSE06's value, plus the change from HSE06 to exact exchange with random-phase correlation and a local short-range correction, evaluated once on HSE06's orbitals. That is for the whole cell of 64 sites at 500 eV, without the cores' correlation, at the one k-point (½, ½, 0).", "known_error": "It missed 20 measured barriers in covalent semiconductors by 0.11 eV on average (at worst 0.77 too low). Other k-points moved its change by up to 0.05 eV in five hops in Si and Ge.", "doubts": ["Some of these results are doubtful; see the notes after them."], "barrier_eV": 1.14, "each_run_with_its_scf": ["21.7 minutes on 32 vCPUs, with 23 GiB", "18.2 minutes on 32 vCPUs, with 23 GiB"], "notes_on_the_results": {"doubts": ["The program warned of gap_may_close, as given below."]}}, {"method": "CCSD(T) embedded in RPA+", "program": "dft", "how": "The value in RPA+ on HSE06's orbitals, plus the change when coupled cluster with singles, doubles and perturbative triples replaces it for 42 electrons on and around 1 N, 2 Si and 2 Ge, in the same cell and at the same k-point. It keeps about 8 to 11 virtual natural orbitals for each occupied one, with an MP2 correction for more. The rest of the crystal stays in RPA+.", "known_error": "It missed 20 measured barriers in covalent semiconductors by 0.11 eV on average (at worst 0.73 too low). A larger region or more virtual orbitals moved it by up to 0.03 eV in five simple closed-shell hops.", "doubts": ["Some of these results are doubtful; see the notes after them."], "barrier_eV": 1.12, "each_run_with_its_scf_and_rpa": ["38.5 minutes on 32 vCPUs, with 34 GiB", "45.2 minutes on 32 vCPUs, with 35 GiB"], "notes_on_the_results": {"doubts": ["The region's orbitals weren't clearly set apart from the rest in both structures, so the two regions may not be alike.", "The program warned of embedding_orbital_count_uncertain and gap_may_close, as given below."]}}], "warnings_in_those_runs": {"gap_may_close": "In an SCF for embedding: The band gap may be spurious or overestimated because this calculation uses exact exchange with too few k-points.", "correlation_precision": "With these settings, the correlated method runs partly below double precision.", "embedding_orbital_count_uncertain": "The ccsd_t region doesn't have a well-defined number of occupied orbitals, so its energy can jump between runs."}, "structures": {"about": "r²SCAN's places in the smaller cell, in Å, of the atoms near the change, at the minimum and then at the saddle, where like atoms are paired by nearness. The saddle needn't lie beside the minimum, so the arrows needn't show a single hop, and an atom's periodic image may be nearer to the guest than the place that is shown. A star marks CCSD(T)'s region.", "unit_cell_ang": [[5.545, 0.0, 0.0], [0.0, 5.545, 0.0], [0.0, 0.0, 5.545]], "supercell_ang": [[0.0, 0.0, 11.09], [11.09, 0.0, 0.0], [0.0, 11.09, 0.0]], "atoms": ["N* 0.00 0.00 0.00 → -0.22 1.25 0.17", "Si* -1.16 1.16 0.43 → -1.91 1.26 0.16", "Ge* 0.42 -0.42 -1.80 → 0.40 -0.01 -1.10", "Si* 1.25 -1.26 0.23 → 1.61 -1.56 0.22", "Ge* 0.13 2.72 1.65 → 0.39 2.52 1.43", "Ge -2.72 -0.14 1.65 → -2.85 -0.24 1.66", "Ge -2.49 2.48 -1.17 → -2.85 2.75 -1.33", "Si 1.58 1.34 -2.78 → 1.61 1.31 -2.65", "Si -1.35 -1.58 -2.78 → -1.25 -1.32 -2.41", "Ge 2.87 -0.10 1.55 → 2.98 -0.17 1.59", "Ge 0.10 -2.88 1.55 → 0.12 -2.90 1.55"]}, "run_times": ["r²SCAN single point, in the DFT code, 2 runs (65 atoms): 18 to 20 s each on 16 vCPUs (AMD EPYC).", "HSE06 single point, in the DFT code, 2 runs (65 atoms): 105 to 126 s each on 16 vCPUs (AMD EPYC).", "RPA+ single point on r²SCAN's orbitals, in the DFT code, 2 runs (65 atoms): 906 to 1,032 s each on 32 vCPUs (AMD EPYC).", "RPA+ single point on HSE06's orbitals, in the DFT code, 2 runs (65 atoms): 1,096 to 1,303 s each on 32 vCPUs (AMD EPYC).", "CCSD(T) within RPA+ single point on HSE06's orbitals, in the DFT code, 2 runs (65 atoms): 2,315 to 2,712 s each on 32 vCPUs (AMD EPYC)."]}